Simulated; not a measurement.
{"property": "nucleation of a metal on a surface: a small cluster, flat against heaped", "metal": "Ti", "atoms": 5, "substrate": "monolayer WSe₂", "series": ["Ti clusters on monolayer WSe₂, by the number of atoms", "Clusters of 5 atoms on monolayer WSe₂, by the metal", "Clusters of 5 Ti atoms, by the substrate"], "slab": "It's one free-standing layer. Its cell has 48 atoms.", "method": "Plane-wave PAW DFT, with a dipole correction, a 2×2 k-mesh and 0.03 eV of Gaussian smearing, from which the energies are extrapolated to none. r²SCAN+rVV10 (cutoff 450 eV) chose the structures. PBEsol (420 eV) and rev-vdW-DF2 (420 eV) relaxed those again wherever they give a value, with no wider search. Each of these has its own lattice constant. In the DFT code each final energy had a search for lower electronic states with collinear spins, which doesn't try every magnetic order. There is no spin–orbit, zero-point or thermal term, and no vibrations were calculated. The free atom is in each method's lowest state, which needn't be the real atom's.", "search": "The learned potentials PET-MAD-S v1.6.0 and PET-OMat-S v1.0.0 (with D3) and a third one relaxed 470 random, grown and altered starts, and any that split or came within 4.3 Å of its periodic image was dropped. r²SCAN+rVV10 at 450 eV on a 1×1 k-mesh shifted off Γ began to relax 22 of their low structures, and went on with 9, of which 4 had the full settings. A potential also chose some of the relaxations' steps, but every structure here ends on DFT's own forces (at most 0.06 eV/Å, or 0.08 in the other relaxed methods).", "definitions": "A cluster is heaped if an atom sits on top of others, or stands over 1.2 Å above one and clearly further from the slab, so an upright one counts. Any other is called flat, and can be tilted, puckered or even three-dimensional. Either may be a saddle. One under which a bond of the slab has parted counts apart, as reacted. Reactions, alloying and defects weren't searched for. But for their difference, the energies are of the lower of flat and heaped, and a positive binding is a gain.", "known_errors": "This method missed our own marks against measurements. In r²SCAN+rVV10, dimers' binding on metals had a median error of 47% (0.09 eV; always guessing the measured median gives 34%), too strong in 6 of 14, with the right sign in 10 of 11 changes over 0.1 eV. Lone atoms' binding, nearly all on metals, had a median error of 26% (0.53 eV; always guessing the measured median gives 15%), too strong in 21 of 26, with the right sign in 48 of 62 changes over 0.1 eV. Whether the flat cluster of six is the lower gave the observed wetting in 50 of 59 pairs, and wrongly said 'wets' in 9 and 'does not wet' in 0, while guessing that metals alone are wetted gets 50. No nitride, silica or passivated face was among these. A search of twice the effort from another seed, on 25 random pairs of this sort, ended over 0.1 eV lower for 8 of 129 structures and as much higher for 1 (by at most 1.2 eV, or 11% of that one's binding against free atoms). It found 6 forms that the first hadn't, and missed 3. With a denser mesh (and a metal one layer thicker) or a wider sheet, the binding per atom of 12 clusters of four against free atoms moved by at most 0.09 eV (2%). Heaped less flat moved by at most 0.11 eV (10% of its mean size), but for one case whose new search missed the lowest heap, by 2.0 eV.", "doubts": ["Some of these results are doubtful; see the notes after them."], "energies_eV": {"heaped less flat, for the whole cluster (positive if flat is lower)": {"r²SCAN+rVV10": -0.89, "PBEsol": -0.56, "rev-vdW-DF2": -0.85}, "binding per atom, against lone adatoms": {"r²SCAN+rVV10": 1.32}, "binding of the last atom, against a lone adatom": {"r²SCAN+rVV10": 1.78}, "energy per atom over the bulk metal": {"r²SCAN+rVV10": 2.01, "PBEsol": 2.01, "rev-vdW-DF2": 1.96}, "binding per atom, against free atoms": {"r²SCAN+rVV10": 2.86, "PBEsol": 3.81, "rev-vdW-DF2": 3.42}, "binding against two clusters, of 3 and 2 atoms": {"r²SCAN+rVV10": 2.39, "PBEsol": 2.26, "rev-vdW-DF2": 2.46}}, "agreement_on_the_sign": {"heaped less flat, for the whole cluster (positive if flat is lower)": "all 3 methods agree", "binding per atom, against lone adatoms": "all 3 methods agree"}, "reacted_over_the_lowest_intact_in_r²SCAN+rVV10_eV": -2.66, "structures_in_r²SCAN+rVV10": {"surface_cell_ang": [[13.2, 0.0], [6.6, 11.43]], "flat": {"shape": "planar", "raised_atoms": 0, "distances_between_neighbours_ang": [2.7, 2.7, 2.81, 2.81, 2.94, 2.95, 3.24], "each_atom's_nearest_in_the_slab_ang": ["Se 2.44, Se 2.44, Se 2.78", "Se 2.44, Se 2.44, Se 2.78", "Se 2.42, Se 2.43, Se 2.76", "Se 2.38, Se 2.57, Se 2.57", "Se 2.42, Se 2.43, Se 2.76"], "heights_over_the_clean_slab's_highest_atom_but_H_ang": [1.6], "largest_move_of_a_slab_atom_but_H_ang": 0.24, "bader_charge_e": 3.65, "atoms'_Hirshfeld_moments_muB": [1.4, -1.4, 1.0, 0.0, -1.0], "moment_of_the_cell_muB": 0.0, "highest_filled_and_lowest_empty_level_on_the_mesh_from_the_vacuum_eV": [-3.43, -3.17], "binding_within_the_cluster_lifted_off_and_frozen_eV": 7.16, "binding_of_that_frozen_cluster_to_the_slab_eV": 6.28, "distance_to_its_periodic_image_ang": 7.3, "atoms_from_its_middle_ang": ["Ti 2.94 0.95 0.01", "Ti -2.94 0.95 0.01", "Ti -1.62 -1.40 0.01", "Ti 0.00 0.90 -0.04", "Ti 1.62 -1.40 0.01"], "nearest_slab_atoms_ang": ["Se 0.00 -0.81 -1.69", "Se 3.46 -0.89 -1.50", "Se -3.46 -0.89 -1.50", "Se 1.59 2.18 -1.60", "Se -1.59 2.18 -1.60", "Se -1.66 -3.62 -1.63", "Se 1.66 -3.62 -1.63", "Se -4.92 2.06 -1.60", "Se 4.92 2.06 -1.60", "W 3.26 1.08 -3.29", "W -3.26 1.08 -3.29", "W 0.00 1.11 -3.37", "W -1.70 -1.71 -3.35", "W 1.70 -1.71 -3.35"]}, "heaped": {"shape": "three-dimensional", "raised_atoms": 1, "distances_between_neighbours_ang": [2.42, 2.61, 2.61, 2.66, 2.66, 2.73, 2.89, 2.89, 2.98], "each_atom's_nearest_in_the_slab_ang": ["Se 2.46, Se 2.46, Se 2.73", "Se 2.42, Se 2.45, Se 2.66", "Se 2.42, Se 2.45, Se 2.66", "Se 4.02", "Se 2.83"], "heights_over_the_clean_slab's_highest_atom_but_H_ang": [1.67, 1.64, 1.64, 3.74, 3.02], "largest_move_of_a_slab_atom_but_H_ang": 0.31, "bader_charge_e": 2.48, "atoms'_Hirshfeld_moments_muB": [-1.5, 0.7, 0.7, 0.5, 1.7], "moment_of_the_cell_muB": 2.0, "highest_filled_and_lowest_empty_level_on_the_mesh_from_the_vacuum_eV": [-3.48, -3.1], "binding_within_the_cluster_lifted_off_and_frozen_eV": 9.7, "binding_of_that_frozen_cluster_to_the_slab_eV": 4.62, "distance_to_its_periodic_image_ang": 10.0, "atoms_from_its_middle_ang": ["Ti 1.88 1.08 -0.67", "Ti -1.01 1.14 -0.70", "Ti 0.48 -1.44 -0.70", "Ti 0.33 0.19 1.40", "Ti -1.67 -0.97 0.68"], "nearest_slab_atoms_ang": ["Se -1.36 -0.78 -2.12", "Se 2.27 -0.78 -2.24", "Se 0.46 2.35 -2.24", "Se 0.50 -3.53 -2.35", "Se -2.81 2.20 -2.35", "Se 3.75 2.16 -2.34", "W 0.49 -1.54 -3.99", "W -1.09 1.19 -3.99", "W 2.03 1.17 -4.01"]}, "reacted": {"shape": "three-dimensional", "distances_between_neighbours_ang": [2.47, 2.59, 2.59, 2.6, 2.63, 2.7, 3.33], "each_atom's_nearest_in_the_slab_ang": ["Se 2.52", "Se 2.54", "Se 2.50, Se 2.50, Se 2.55", "Se 2.53, Se 2.54, Se 2.64", "W 2.66, Se 2.67, W 2.71, Se 2.75, Se 2.80, W 3.01"], "heights_over_the_clean_slab's_highest_atom_but_H_ang": [3.4, 2.45, 1.47, 1.58, 0.28], "slab_bonds_parted": {"Se–W": 3}, "largest_move_of_a_slab_atom_but_H_ang": 2.94, "bader_charge_e": 3.59, "atoms'_Hirshfeld_moments_muB": [1.6, 0.5, -0.8, 1.5, -0.8], "moment_of_the_cell_muB": 2.0, "highest_filled_and_lowest_empty_level_on_the_mesh_from_the_vacuum_eV": [-3.72, -3.32], "distance_to_its_periodic_image_ang": 9.2, "atoms_from_its_middle_ang": ["Ti 0.40 -0.40 1.57", "Ti 0.25 2.02 0.61", "Ti -1.39 0.20 -0.37", "Ti 1.94 0.26 -0.25", "Ti -1.20 -2.09 -1.56"], "nearest_slab_atoms_ang": ["Se -1.62 -1.83 1.07", "Se -2.98 1.36 -1.91", "Se 1.95 -1.60 -1.96", "Se 0.32 1.38 -1.85", "Se 3.73 1.37 -1.84", "W 0.34 -2.51 -3.69", "W -2.90 -2.45 -3.63", "Se 0.34 -4.34 -1.91", "Se -2.86 -4.31 -1.87", "W -1.30 0.23 -3.47", "W 2.07 0.40 -3.53", "Se -4.50 -1.52 -1.90"]}}, "lone_adatom": {"binding_against_the_free_atom_eV": {"r²SCAN+rVV10": 1.54}, "in_r²SCAN+rVV10": {"each_atom's_nearest_in_the_slab_ang": ["Se 2.54, Se 2.57, Se 2.58"], "heights_over_the_clean_slab's_highest_atom_but_H_ang": [1.68], "largest_move_of_a_slab_atom_but_H_ang": 0.13, "bader_charge_e": 0.81, "atoms'_Hirshfeld_moments_muB": [2.6], "moment_of_the_cell_muB": 4.0, "highest_filled_and_lowest_empty_level_on_the_mesh_from_the_vacuum_eV": [-3.73, -3.32]}}, "free_atom's_unpaired_electrons": {"r²SCAN+rVV10": 4.0, "PBEsol": 4.0, "rev-vdW-DF2": 3.5, "HSE06+D3(BJ)": 2.0}, "bulk_metal_cohesive_energy_eV": {"r²SCAN+rVV10": 4.87, "PBEsol": 5.82, "rev-vdW-DF2": 5.38}, "clean_slab_in_r²SCAN+rVV10": {"band_edges_from_the_vacuum_on_a_3x3_mesh_through_Gamma_eV": [-5.35, -3.64]}, "other_runs": "Those of the lone adatom, the clean slab and the other references are in this pair's record of two atoms, and each smaller cluster's in its own.", "notes_on_the_results": {"doubts": ["With 3 and 5 Ti a reacted structure lies lower in r²SCAN+rVV10, so the intact ones that the energies use are only metastable."]}, "run_times": ["relaxations with a learned potential, and not DFT, 5 runs (53 atoms): 1 to 18 s each on one shared H100.", "search for a cluster's structures on the learned potential PET-MAD-S v1.6.0 (53 atoms): 234 s on 8 vCPUs (AMD EPYC).", "search for a cluster's structures on the learned potential PET-OMat-S v1.0.0 (53 atoms): 365 s on 8 vCPUs (AMD EPYC).", "r²SCAN+rVV10 points of a first look at a cluster, in the DFT code, 12 runs (53 atoms): 139 to 484 s each on 8 vCPUs (AMD EPYC).", "r²SCAN+rVV10 points of a first look at a cluster (first steps chosen on PET-MAD-S v1.6.0, corrected to them), in the DFT code, 5 runs (53 atoms): 231 to 350 s each on 8 vCPUs (AMD EPYC).", "r²SCAN+rVV10 points of a first look at a cluster (first steps chosen on PET-OMat-S v1.0.0, corrected to them), in the DFT code, 5 runs (53 atoms): 204 to 460 s each on 8 vCPUs (AMD EPYC, Intel Xeon).", "r²SCAN+rVV10 points that relax a cluster, in the DFT code, 5 runs (53 atoms): 402 to 738 s each on 8 vCPUs (AMD EPYC).", "r²SCAN+rVV10 points that relax a cluster (first steps chosen on PET-OMat-S v1.0.0, corrected to them), in the DFT code, 2 runs (53 atoms): 178 to 473 s each on 8 vCPUs (AMD EPYC).", "r²SCAN+rVV10 points that relax a cluster (first steps chosen on PET-MAD-S v1.6.0, corrected to them), in the DFT code, 2 runs (53 atoms): 174 to 491 s each on 8 vCPUs (AMD EPYC).", "r²SCAN+rVV10 points that relax a cluster, with the search for lower states, in the DFT code, 2 runs (53 atoms): 1,394 to 1,862 s each on 16 vCPUs (AMD EPYC).", "r²SCAN+rVV10 points that relax a cluster, with the search for lower states (first steps chosen on PET-MAD-S v1.6.0, corrected to them), in the DFT code (53 atoms): 1,557 s on 16 vCPUs (AMD EPYC).", "r²SCAN+rVV10 points that relax a cluster, with the search for lower states (first steps chosen on PET-OMat-S v1.0.0, corrected to them), in the DFT code (53 atoms): 1,534 s on 16 vCPUs (AMD EPYC).", "PBEsol points that relax a cluster, with the search for lower states, in the DFT code, 2 runs (53 atoms): 339 to 395 s each on 16 vCPUs (AMD EPYC).", "rev-vdW-DF2 points that relax a cluster, with the search for lower states, in the DFT code, 2 runs (53 atoms): 449 to 508 s each on 16 vCPUs (AMD EPYC).", "r²SCAN+rVV10 single points of a cluster lifted off its slab, with the search for lower states, in the DFT code, 2 runs (5 atoms): 772 to 1,374 s each on 8 vCPUs (AMD EPYC)."]}